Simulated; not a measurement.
{"title": "Diffusion of Na through NbSi₂, as an interstitial", "series": ["Guests in NbSi₂, between the sites", "Na in silicides, between the sites"], "method": "Plane-wave PAW DFT in our DFT code, in a neutral periodic cell of the ideal crystal, of fixed size, at 0 K, with no zero-point energy or spin–orbit coupling. The learned potential PET-OMat-S 1.0 proposed starting structures, and gives none of the values. r²SCAN relaxed them with quicker settings: a 2×2×2 k-mesh, a smearing of 0.2 eV, coarser grids, larger cores for a host's late metals, and plane waves that fade out around 390 eV. r²SCAN's energies are single points at those structures, on a 5×5×5 mesh (interpolated from a coarser one) with that cutoff at 390 eV and a search for lower electronic and magnetic states, and are extrapolated from a smearing of 0.1 eV to none. PBEsol, RPBE and optB86b-vdW gave single points on the coarse mesh, with spin only where r²SCAN has moments and with those structures stretched to each one's own lattice, and take r²SCAN's correction for the mesh.", "search": "The potential found 19 forms and tried 110 paths between them. r²SCAN then made 26 relaxations, screened the saddles that could matter by single points, and made 20 climbing-image elastic bands, from bent starts. No saddle's vibrations were calculated. The search lets the guest push out a host atom that stays near, but adds no other defect to the ideal crystal. This is diffusion through the perfect lattice, while in a real film grain boundaries are often much faster.", "definitions": "The migration barrier is the highest saddle of the lowest path found on which the guest can travel without end, over the defect's lowest form. The highest saddle over the guest's own element is the solution energy plus the barrier. The guest comes from body-centred cubic Na. A relaxation volume is by how much the defect would swell the crystal at a fixed shape (which the bulk modulus also assumes), and directions are on the conventional cell's three axes.", "known_errors": "Interstitials' barriers in compounds haven't been checked against measurements. In tests, a final mesh 1.6 times as dense moved 9 barriers by 0.01 eV on average (0.4% of their size, and 0.03 eV at most), and 21 vacancies' formation energies by 0.03 eV on average (1.4% of their size, and 0.13 eV at most). Cells of twice the size moved 14 barriers by 0.09 eV on average (3.0% of their size, and 0.39 eV at most), and 12 vacancies' formation energies by 0.07 eV on average (2.3% of their size, and 0.29 eV at most). VASP in our DFT code's place moved 7 barriers by 0.01 eV on average (0.3% of their size, and 0.02 eV at most), and 4 vacancies' formation energies by 0.01 eV on average (0.3% of their size, and 0.02 eV at most). The search can miss a lower path or form. Of 53 routes that a test searched again, twice as hard and with other potentials, 4 ended with a saddle or a resting form over 0.1 eV lower, and 2 with one that much higher, by up to 23% of the barrier. ", "host": {"name": "NbSi₂", "structure": "CrSi₂ type", "space_group": "P6_222 (180)", "r²SCAN lattice constants, Å": [4.795, 4.795, 6.582], "r²SCAN bulk modulus, GPa": 185, "supercell": "162 sites, at least 13.16 Å from their images", "formation energy, eV per atom": {"r²SCAN": -0.54, "PBEsol": -0.66, "RPBE": -0.53, "optB86b-vdW": -0.53}, "r²SCAN mean Bader charges, e": {"Nb": 0.9, "Si": -0.45}, "r²SCAN chemical potentials, in eV from the pure elements'": {"Nb-rich": {"Nb": 0.0, "Si": -0.8}, "Si-rich": {"Nb": -1.61, "Si": 0.0}}}, "values": {"migration barrier, eV": {"r²SCAN": 0.68, "PBEsol": 0.67, "RPBE": 0.59, "optB86b-vdW": 0.64}, "solution energy, eV": {"r²SCAN": 5.97, "PBEsol": 6.28, "RPBE": 6.1, "optB86b-vdW": 5.88}, "highest saddle over the guest's own element, eV": {"r²SCAN": 6.66, "PBEsol": 6.95, "RPBE": 6.7, "optB86b-vdW": 6.52}, "directions": "That barrier is for travel along [0 0 1] or any equivalent.", "migration barrier in all three dimensions, eV": {"r²SCAN": 1.57, "PBEsol": 1.31, "RPBE": 1.39, "optB86b-vdW": 1.37}, "agreement": "r²SCAN, PBEsol, RPBE and optB86b-vdW put the migration barrier from 0.59 to 0.68 eV, a spread of 13% of r²SCAN's value."}, "rates": {"about": "Each is log₁₀ of a rate in s⁻¹, as ν exp(−E/kT) with that functional's energy. ν is 4.7 THz, the frequency in a sine-shaped well of the limiting hop's r²SCAN height, length and mass. That leaves out the entropy and the number of equivalent hops, which can add two or more decades, and an error of 0.1 eV is 0.75 decades at 400 °C.", "one interstitial's passages over the highest saddle": {"100 °C": {"r²SCAN": 3.4, "PBEsol": 3.7, "RPBE": 4.7, "optB86b-vdW": 4.0}, "400 °C": {"r²SCAN": 7.5, "PBEsol": 7.7, "RPBE": 8.2, "optB86b-vdW": 7.9}, "800 °C": {"r²SCAN": 9.5, "PBEsol": 9.5, "RPBE": 9.9, "optB86b-vdW": 9.7}}}, "the lowest form, in r²SCAN": {"form": "The guest is on a site of Si, 0.53 Å from its centre. An atom of Si (2.3 Å from the guest) lies off the sites, 2.2 Å from an atom of Si.", "guest's nearest atoms' distances, Å": {"Si": [2.33, 2.62, 2.63, 2.67, 2.83], "Nb": [2.53, 2.59, 2.85, 3.01]}, "guest's moment, μB": 0.0, "relaxation volume, Å³": 23.9, "atoms around the guest (x y z from it, Å)": "Si 1.60 -0.98 -1.39; Nb 0.40 1.33 2.12; Nb -2.22 1.33 -0.26; Si 0.45 -1.61 2.02; Si -2.13 -1.51 -0.30; Si 0.29 2.65 -0.21; Si -2.06 -0.16 1.93; Nb -0.85 -0.93 -2.55; Nb 0.36 -2.98 -0.25; Nb 2.82 1.22 -0.24; Si -0.83 1.92 -2.42; Si 1.74 0.82 -2.66; Si 2.63 -0.15 2.00"}, "the highest saddle, in r²SCAN": {"on a hop in which": "an atom of Si moves 1.44 Å and an atom of Si moves 1.3 Å", "guest's nearest atoms' distances, Å": {"Si": [2.62, 2.68, 2.72, 2.74, 2.8, 2.88, 3.06, 3.14, 3.25], "Nb": [2.73, 2.79, 2.82, 2.84, 2.94]}, "guest's Bader charge, e": 0.72, "guest's Bader volume, Å³": 6.4, "guest's moment, μB": 0.0, "relaxation volume, Å³": 24.9, "atoms around the guest (x y z from it, Å)": "Si 1.20 -0.70 2.22; Si 0.10 1.38 -2.30; Si 2.36 1.34 -0.02; Nb -1.29 0.69 2.30; Si -0.02 -2.74 0.02; Nb -0.03 -1.49 -2.36; Si -2.04 0.33 -1.89; Nb -0.05 2.82 -0.04; Nb 2.42 -1.48 -0.01; Si -2.51 1.39 0.14; Nb -2.55 -1.47 -0.05; Si 1.12 1.91 2.12; Si 2.26 -0.03 -2.17; Si -1.24 -2.12 2.13"}, "path": {"about": "Energies here are r²SCAN's with the quicker settings, over form A, which is the lowest with the final ones. These hops can be repeated without end, and each round advances the guest by 2.19 Å along [0 0 1] on average.", "forms": {"A": {"energy, eV": 0.0, "form": "The guest is on a site of Si, 0.53 Å from its centre. An atom of Si (2.3 Å from the guest) lies off the sites, 2.2 Å from an atom of Si."}, "B": {"energy, eV": 0.42, "form": "The guest is on a site of Si, 0.56 Å from its centre. An atom of Si (2.3 Å from the guest) lies off the sites, 2.2 Å from an atom of Si."}, "C": {"energy, eV": 0.21, "form": "The guest is on a site of Si, 0.21 Å from its centre. An atom of Si (4.0 Å from the guest) lies off the sites, 2.22 Å from an atom of Si."}, "D": {"energy, eV": 0.44, "form": "The guest is on a site of Si, 0.13 Å from its centre. Empty or shared site: Si (3.5 Å from the guest). An atom of Si (2.6 Å from the guest) lies off the sites, 2.24 Å from an atom of Si. An atom of Si (4.2 Å from the guest) lies off the sites, 2.22 Å from an atom of Si."}}, "hops": [{"from": "B", "to": "C", "in which": "an atom of Si moves 1.35 Å and an atom of Si moves 1.12 Å", "top, eV": 0.55}, {"from": "C", "to": "D", "in which": "an atom of Si moves 1.44 Å and an atom of Si moves 1.3 Å", "top, eV": 0.7}, {"from": "D", "to": "B", "in which": "an atom of Si moves 1.17 Å", "top, eV": 0.57}, {"from": "B", "to": "B", "in which": "the guest moves 1.57 Å, an atom of Si moves 1.35 Å and an atom of Si moves 1.35 Å", "top, eV": 0.57}]}, "run_times": ["r²SCAN relaxation of the perfect supercell, in our DFT code (162 atoms): 75 s on 16 vCPUs (AMD EPYC).", "r²SCAN single points at the full cutoff, on the fine mesh with a search for lower electronic states, and on the coarse mesh, in our DFT code, 8 runs (162 to 163 atoms): 30 to 54 s each on one H100.", "single points in PBEsol, RPBE, optB86b-vdW, in our DFT code, 2 runs (162 to 163 atoms): 15 to 49 s each on one H100.", "relaxations of a reference crystal or molecule in each functional, in our DFT code, 8 runs (1 to 9 atoms): 5 to 38 s each on 8 vCPUs (AMD EPYC).", "a search for forms and paths with the learned potential PET-OMat-S 1.0, which only proposes structures (163 atoms): 1,078 s on 8 vCPUs (Intel Xeon).", "a stretch of the search for the lowest path, which is many r²SCAN relaxations and elastic bands, in our DFT code (163 atoms): 520 s on one H100."]}